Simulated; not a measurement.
{"material": "P4₂/mnm SnO₂(110) on I-42d MgGeP₂(110)", "family": "junctions of semiconductors and insulators", "design": {"substrate": "MgGeP2", "film": "SnO2", "fit": 1}, "method": "One abrupt interface between two stoichiometric slabs in vacuum, at 0 K, with the film strained to the substrate. Indices are on the axes of each space group's standard setting. Each crystal was relaxed beforehand in r²SCAN+rVV10 in VASP. The learned potential PET-MAD ranked its faces and endings, and with D3 chose the arrangement, and but for magnetic metals and some other magnets set the film's thinning and inner displacements and each slab's far face, which DFT holds as they are. r²SCAN+rVV10 in our DFT code (PAW, 480 eV, dipole correction) relaxed up to 6 Å on each side of the interface, and the same atoms of each slab alone, for up to three pairs of endings. The values are those of the pair with the highest work of separation less the cost of its two cuts, which is the potential's less what the bare slabs gain in DFT. Band edges are those of the unstrained bulk crystals in HSE06, plus any spin–orbit shift from r²SCAN in VASP, lined up by the atoms' potentials in each slab's middle, and followed to the interface along any field there.", "check_against_measurements": {"summary": "The valence offsets were compared with published measurements on 103 pairs, whatever face was measured, and the conduction offsets on 40, many of them derived from measured gaps. They were 0.91 and 0.93 eV off (root mean square). Half of the valence offsets were within 0.38 eV, but 19 missed by over 1 eV, and the worst by 3.9 eV. Sorted afterwards, those with a face that is said to be made neutral by a partly filled plane, or with a warning of a field, did no better than predicting no change, and those with a gap of over 6 eV were about 1.2 eV off. The work and the dipole are unchecked. About a fifth of the library was added after this comparison: most of its magnets, ordered alloys and semimetals, every crystal of over 24 atoms, and those with Pr, Nd or a noble gas.", "properties": {"valence offset": {"bar": "missed, with a mean error in a change of 0.92 eV, against a bar of 0.35 and 1.76 for predicting no change", "least_change_taken_as_resolved": "0.95 eV"}, "conduction offset": {"bar": "missed, with a mean error in a change of 0.70 eV, against a bar of 0.35 and 1.42 for predicting no change", "least_change_taken_as_resolved": "0.95 eV"}}}, "known_limit": "Our DFT code often warns that a k-mesh, which is shifted off Γ, lacks the crystal's symmetry. For 107 bulk crystals with that warning, the HSE06 gaps were within 0.1 eV of VASP's. Its effect on the slabs is untested.", "warnings": ["Nothing tests how far the two crystals would react in time, or whether this interface could be grown. Other faces, endings or oxygen contents can give very different values."], "caution": "Some of these results are doubtful; see the notes after them.", "substrate": {"formula": "MgGeP2", "space_group": "I-42d", "lattice_lengths_A": [5.746, 5.746, 10.588], "face": "(110)", "cells_in_the_ending": 1, "outer_planes_before_relaxing": "MgGeP₂, MgGeP₂ at 2.2 Å", "on_the_relaxed_bare_face": "each element's outermost atom lies at a depth of 0.0 Å for P, 0.7 Å for Mg and 0.8 Å for Ge", "hse06_gap_eV": 2.09, "r2scan_rvv10_gap_without_spin_orbit_coupling_eV": 1.67, "spin_orbit_coupling_included": true, "bare_ionisation_energy_eV": 5.79, "bare_electron_affinity_eV": 3.71}, "film": {"formula": "SnO2", "space_group": "P4_2/mnm", "lattice_lengths_A": [4.752, 4.752, 3.205], "face": "(110)", "cells_in_the_ending": 1, "outer_planes_before_relaxing": "O, Sn₂O₂ at 1.3 Å, O at 2.6 Å", "on_the_relaxed_bare_face": "each element's outermost atom lies at a depth of 0.0 Å for O and 1.1 Å for Sn", "note": "The lattice lengths are the unstrained crystal's, and the bare levels the strained film's.", "hse06_gap_eV": 2.85, "r2scan_rvv10_gap_without_spin_orbit_coupling_eV": 1.75, "spin_orbit_coupling_included": true, "bare_ionisation_energy_eV": 8.8, "bare_electron_affinity_eV": 5.95}, "fit": "4 cells of SnO₂(110) on 2 of MgGeP₂(110), with [001] along [1-11], in 86.0 Å² and 216 atoms; the film is strained by +4.1% and −4.1% in the plane and −0.5% along its normal", "values": {"valence_offset_eV": -2.3, "conduction_offset_eV": -1.53, "work_of_separation_J_per_m2": 1.81, "shortest_distance_across_A": 1.62, "interface_dipole_eV": 0.71, "alignment": "staggered (type II), with the lower conduction edge in SnO₂ and the higher valence edge in MgGeP₂"}, "standard_errors": {}, "definitions": {"valence_offset_eV": "The film's valence edge less the substrate's.", "conduction_offset_eV": "The film's conduction edge less the substrate's.", "work_of_separation_J_per_m2": "The energy to part the interface into two relaxed slabs, with the film still strained.", "shortest_distance_across_A": "The shortest distance between an atom of the substrate and one of the film.", "interface_dipole_eV": "How far joining raises the film's levels against the substrate's, from where a common vacuum level puts them."}, "search": ["the learned potential PET-MAD, with D3's dispersion, relaxed 32 placings, and has a work of separation of 1.80 J/m² for this one", "MgGeP₂ ends, before relaxing and in one cell of its face, in MgGeP₂, MgGeP₂ at 2.2 Å", "SnO₂ ends, before relaxing and in one cell of its face, in O, Sn₂O₂ at 1.3 Å, O at 2.6 Å"], "other_endings": [], "bonding": "shortest distance across 1.62 Å (O–P, the film's atom first); contacts within 1.17 times their covalent radii and 0.7 Å of both atoms' shortest: O–P 2.3 per nm² at 1.62–1.67 Å, O–Mg 3.5 per nm² at 1.89–1.93 Å, Sn–P 1.2 per nm² at 2.70 Å, Sn–Ge 2.3 per nm² at 2.71–2.72 Å", "structure": {"cell_A": [[6.673, 0.0, 0.0], [3.221, 12.892, 0.0], [0.0, 0.0, 50.4]], "symbols": "P Mg Ge P P Mg Ge P P Mg Ge P P Mg Ge P P Mg Ge P P Mg Ge P P Mg Ge P P Mg Ge P P Mg Ge P P Mg Ge P P Mg Ge P P Mg Ge P P Mg Ge P P Mg Ge P P Mg Ge P P Mg Ge P P Mg Ge P P Mg Ge P O Sn Sn O O O O Sn Sn O O O O Sn Sn O O O O Sn Sn O O O O Sn Sn O O O O Sn Sn O O O O Sn Sn O O O O Sn Sn O O O O Sn Sn O O O O Sn Sn O O O O Sn Sn O O O O Sn Sn O O O O Sn Sn O O O O Sn Sn O O O O Sn Sn O O O O Sn Sn O O O O Sn Sn O O O O Sn Sn O O O O Sn Sn O O O O Sn Sn O O O O Sn Sn O O O O Sn Sn O O O O Sn Sn O O O O Sn Sn O O O", "substrate_atoms": 72, "positions_from_the_learned_potential_A": [[4.84, 3.84, 6.55], [5.19, 6.23, 7.23], [2.94, 3.09, 7.35], [2.57, 0.84, 6.92], [1.49, 4.1, 8.81], [5.8, 3.23, 8.86], [1.64, 6.43, 8.94], [5.57, 0.72, 9.12], [2.24, 0.7, 10.87], [2.47, 3.22, 11.01], [4.97, 6.44, 11.02], [4.86, 4.12, 11.09], [5.7, 0.9, 12.91], [1.61, 6.45, 13.03], [5.81, 3.22, 13.03], [1.35, 3.93, 13.16], [4.69, 3.93, 14.94], [4.95, 6.45, 15.07], [2.47, 3.22, 15.07], [2.36, 0.9, 15.19], [1.5, 4.13, 16.98], [5.81, 3.22, 17.1], [1.61, 6.45, 17.1], [5.55, 0.71, 17.22], [2.25, 0.7, 19.0], [2.62, 3.23, 19.11], [4.89, 6.45, 19.14], [4.99, 4.13, 19.31], [5.81, 0.96, 20.94], [8.0, 6.48, 21.24], [6.15, 3.25, 21.16], [1.71, 3.99, 21.32], [5.22, 3.89, 23.14], [0.12, 0.02, 23.0], [2.95, 3.22, 23.21], [2.55, 0.97, 23.12], [3.11, 10.29, 6.55], [3.46, 12.67, 7.23], [7.89, 9.53, 7.35], [7.52, 7.29, 6.92], [6.44, 10.55, 8.81], [4.07, 9.67, 8.86], [6.59, 12.88, 8.94], [3.84, 7.17, 9.12], [7.19, 7.14, 10.87], [7.41, 9.67, 11.01], [3.24, 12.89, 11.02], [3.13, 10.56, 11.09], [3.97, 7.35, 12.91], [6.56, 12.89, 13.03], [4.08, 9.67, 13.03], [6.3, 10.38, 13.16], [2.96, 10.38, 14.94], [3.22, 12.89, 15.07], [7.42, 9.67, 15.07], [7.31, 7.35, 15.19], [6.45, 10.57, 16.98], [4.08, 9.67, 17.1], [6.56, 12.89, 17.1], [3.82, 7.15, 17.22], [7.09, 7.18, 19.0], [7.32, 9.69, 19.19], [3.27, 12.87, 19.09], [3.03, 10.56, 19.29], [3.74, 7.34, 20.97], [6.72, 12.82, 21.07], [3.91, 9.64, 21.28], [6.11, 10.37, 21.33], [2.68, 10.41, 23.19], [4.16, 6.2, 23.13], [7.1, 9.71, 23.31], [7.07, 7.37, 23.51], [2.98, 3.8, 43.85], [2.96, 7.01, 42.42], [1.32, 3.79, 42.73], [7.95, 8.19, 42.71], [7.97, 5.82, 42.68], [2.99, 3.77, 41.27], [2.96, 7.01, 40.44], [2.93, 10.23, 39.24], [7.96, 7.01, 39.14], [1.31, 5.03, 39.2], [7.94, 8.99, 39.18], [2.96, 7.01, 37.92], [2.93, 10.23, 37.17], [2.96, 7.01, 35.87], [7.94, 10.23, 35.87], [7.96, 8.24, 35.87], [7.97, 5.78, 35.87], [2.93, 10.23, 34.58], [2.96, 7.01, 33.82], [2.93, 10.23, 32.53], [7.96, 7.01, 32.53], [1.31, 5.02, 32.53], [7.94, 9.0, 32.53], [2.96, 7.01, 31.23], [2.93, 10.23, 30.48], [2.95, 7.01, 29.23], [7.95, 10.24, 29.19], [7.96, 8.25, 29.17], [7.96, 5.78, 29.19], [2.97, 10.29, 27.92], [2.94, 6.92, 27.2], [2.99, 10.21, 25.88], [8.09, 6.99, 25.8], [7.85, 4.99, 25.75], [8.05, 8.98, 26.11], [3.11, 6.81, 24.63], [6.32, 3.8, 43.85], [6.29, 7.01, 42.42], [4.65, 3.79, 42.73], [4.62, 8.19, 42.71], [4.63, 5.82, 42.68], [6.32, 3.77, 41.27], [6.3, 7.01, 40.44], [6.27, 10.23, 39.24], [4.63, 7.01, 39.14], [4.65, 5.03, 39.2], [4.61, 8.99, 39.18], [6.3, 7.01, 37.92], [6.27, 10.23, 37.17], [6.3, 7.01, 35.87], [4.6, 10.23, 35.87], [4.62, 8.24, 35.87], [4.64, 5.78, 35.87], [6.27, 10.23, 34.58], [6.3, 7.01, 33.82], [6.27, 10.23, 32.53], [4.63, 7.01, 32.53], [4.65, 5.02, 32.53], [4.61, 9.0, 32.53], [6.3, 7.01, 31.23], [6.27, 10.23, 30.48], [6.31, 7.01, 29.19], [4.61, 10.24, 29.22], [4.63, 8.24, 29.12], [4.65, 5.78, 29.15], [6.27, 10.27, 27.9], [6.36, 6.99, 27.05], [6.33, 10.2, 25.87], [4.6, 7.0, 26.01], [4.65, 4.99, 25.89], [4.64, 8.98, 25.95], [5.55, 7.15, 24.03], [2.93, 10.25, 43.85], [6.35, 0.56, 42.42], [7.93, 10.23, 42.73], [4.67, 1.75, 42.71], [7.91, 12.27, 42.68], [2.93, 10.22, 41.27], [6.35, 0.57, 40.44], [6.32, 3.78, 39.24], [4.69, 0.56, 39.14], [7.93, 11.48, 39.2], [4.66, 2.54, 39.18], [6.35, 0.56, 37.92], [6.33, 3.79, 37.17], [6.35, 0.56, 35.87], [4.66, 3.79, 35.87], [4.68, 1.8, 35.87], [7.91, 12.22, 35.87], [6.33, 3.78, 34.58], [6.35, 0.56, 33.82], [6.33, 3.79, 32.53], [4.69, 0.56, 32.53], [7.93, 11.46, 32.53], [4.66, 2.55, 32.53], [6.35, 0.56, 31.23], [6.33, 3.79, 30.48], [6.35, 0.56, 29.26], [4.65, 3.79, 29.21], [4.66, 1.8, 29.18], [7.91, 12.22, 29.21], [6.31, 3.78, 27.92], [6.34, 0.52, 27.26], [6.25, 3.71, 25.9], [4.72, 0.54, 25.97], [7.98, 11.47, 25.88], [4.59, 2.51, 25.97], [6.34, 0.62, 24.73], [6.26, 10.25, 43.85], [3.01, 0.56, 42.42], [4.6, 10.23, 42.73], [1.34, 1.75, 42.71], [4.58, 12.27, 42.68], [6.27, 10.22, 41.27], [3.02, 0.57, 40.44], [2.99, 3.78, 39.24], [1.35, 0.56, 39.14], [4.59, 11.48, 39.2], [1.33, 2.54, 39.18], [3.02, 0.56, 37.92], [2.99, 3.79, 37.17], [3.02, 0.56, 35.87], [1.32, 3.79, 35.87], [1.34, 1.8, 35.87], [4.58, 12.22, 35.87], [2.99, 3.78, 34.58], [3.02, 0.56, 33.82], [2.99, 3.79, 32.53], [1.35, 0.56, 32.53], [4.59, 11.46, 32.53], [1.33, 2.55, 32.53], [3.02, 0.56, 31.23], [2.99, 3.79, 30.48], [3.02, 0.56, 29.23], [1.31, 3.78, 29.21], [1.35, 1.8, 29.17], [4.58, 12.23, 29.21], [2.95, 3.81, 27.89], [3.01, 0.52, 27.18], [2.91, 3.79, 25.86], [1.29, 0.53, 26.04], [4.64, 11.46, 25.76], [1.25, 2.51, 25.93], [2.98, 0.48, 24.63]], "relaxed_positions_A": [[4.84, 3.84, 6.55], [5.19, 6.23, 7.23], [2.94, 3.09, 7.35], [2.57, 0.84, 6.92], [1.49, 4.1, 8.81], [5.8, 3.23, 8.86], [1.64, 6.43, 8.94], [5.57, 0.72, 9.12], [2.24, 0.7, 10.87], [2.47, 3.22, 11.01], [4.97, 6.44, 11.02], [4.86, 4.12, 11.09], [5.7, 0.9, 12.91], [1.61, 6.45, 13.03], [5.81, 3.22, 13.03], [1.35, 3.93, 13.16], [4.69, 3.93, 14.94], [4.95, 6.45, 15.07], [2.47, 3.22, 15.07], [2.36, 0.9, 15.19], [1.5, 4.13, 16.98], [5.81, 3.22, 17.1], [1.61, 6.45, 17.1], [5.55, 0.71, 17.22], [2.25, 0.71, 19.0], [2.64, 3.23, 19.1], [4.91, 6.45, 19.14], [5.01, 4.14, 19.31], [5.8, 0.97, 20.92], [8.0, 6.47, 21.23], [6.17, 3.26, 21.16], [1.73, 3.98, 21.32], [5.22, 3.87, 23.14], [0.1, 0.04, 22.99], [2.95, 3.2, 23.21], [2.53, 0.95, 23.12], [3.11, 10.29, 6.55], [3.46, 12.67, 7.23], [7.89, 9.53, 7.35], [7.52, 7.29, 6.92], [6.44, 10.55, 8.81], [4.07, 9.67, 8.86], [6.59, 12.88, 8.94], [3.84, 7.17, 9.12], [7.19, 7.14, 10.87], [7.41, 9.67, 11.01], [3.24, 12.89, 11.02], [3.13, 10.56, 11.09], [3.97, 7.35, 12.91], [6.56, 12.89, 13.03], [4.08, 9.67, 13.03], [6.3, 10.38, 13.16], [2.96, 10.38, 14.94], [3.22, 12.89, 15.07], [7.42, 9.67, 15.07], [7.31, 7.35, 15.19], [6.45, 10.57, 16.98], [4.08, 9.67, 17.1], [6.56, 12.89, 17.1], [3.82, 7.15, 17.22], [7.1, 7.19, 19.0], [7.32, 9.69, 19.18], [3.27, 12.87, 19.09], [3.03, 10.56, 19.31], [3.75, 7.35, 20.97], [6.72, 12.83, 21.06], [3.91, 9.65, 21.28], [6.11, 10.37, 21.33], [2.67, 10.41, 23.19], [4.15, 6.19, 23.12], [7.1, 9.7, 23.3], [7.08, 7.37, 23.51], [2.98, 3.8, 43.85], [2.95, 7.01, 42.42], [1.31, 3.78, 42.73], [7.95, 8.19, 42.71], [7.97, 5.82, 42.68], [2.98, 3.77, 41.27], [2.95, 7.01, 40.45], [2.92, 10.23, 39.25], [7.96, 7.01, 39.14], [1.31, 5.03, 39.2], [7.94, 8.98, 39.19], [2.95, 7.01, 37.92], [2.93, 10.23, 37.17], [2.96, 7.01, 35.88], [7.93, 10.23, 35.88], [7.95, 8.24, 35.88], [7.97, 5.77, 35.87], [2.93, 10.23, 34.58], [2.96, 7.01, 33.83], [2.93, 10.23, 32.53], [7.96, 7.01, 32.53], [1.31, 5.02, 32.53], [7.94, 9.0, 32.53], [2.95, 7.01, 31.24], [2.93, 10.23, 30.49], [2.95, 7.0, 29.23], [7.94, 10.24, 29.17], [7.95, 8.25, 29.2], [7.95, 5.77, 29.21], [2.97, 10.29, 27.92], [2.95, 6.92, 27.21], [2.98, 10.22, 25.87], [8.1, 7.0, 25.8], [7.84, 5.0, 25.77], [8.05, 8.98, 26.13], [3.11, 6.82, 24.63], [6.32, 3.8, 43.85], [6.29, 7.01, 42.42], [4.65, 3.78, 42.73], [4.61, 8.19, 42.71], [4.63, 5.82, 42.68], [6.32, 3.77, 41.27], [6.29, 7.01, 40.45], [6.26, 10.23, 39.25], [4.62, 7.01, 39.14], [4.64, 5.03, 39.2], [4.6, 8.98, 39.19], [6.29, 7.01, 37.92], [6.26, 10.23, 37.17], [6.29, 7.01, 35.88], [4.59, 10.23, 35.88], [4.62, 8.24, 35.88], [4.63, 5.77, 35.87], [6.26, 10.23, 34.58], [6.29, 7.01, 33.83], [6.26, 10.23, 32.53], [4.62, 7.01, 32.53], [4.65, 5.02, 32.53], [4.6, 9.0, 32.53], [6.29, 7.01, 31.24], [6.26, 10.23, 30.49], [6.3, 7.01, 29.18], [4.61, 10.24, 29.21], [4.63, 8.24, 29.15], [4.64, 5.78, 29.18], [6.27, 10.26, 27.9], [6.35, 7.0, 27.07], [6.32, 10.21, 25.86], [4.61, 7.0, 26.0], [4.66, 5.0, 25.92], [4.63, 8.98, 25.95], [5.56, 7.12, 24.04], [2.92, 10.24, 43.85], [6.35, 0.56, 42.42], [7.93, 10.23, 42.73], [4.67, 1.75, 42.71], [7.91, 12.27, 42.68], [2.93, 10.22, 41.27], [6.35, 0.57, 40.45], [6.32, 3.78, 39.25], [4.68, 0.56, 39.14], [7.92, 11.47, 39.2], [4.66, 2.54, 39.19], [6.35, 0.56, 37.92], [6.32, 3.78, 37.17], [6.35, 0.56, 35.88], [4.65, 3.78, 35.88], [4.67, 1.79, 35.88], [7.91, 12.22, 35.87], [6.32, 3.78, 34.58], [6.35, 0.56, 33.83], [6.32, 3.78, 32.53], [4.68, 0.56, 32.53], [7.92, 11.46, 32.53], [4.66, 2.55, 32.53], [6.35, 0.56, 31.24], [6.32, 3.78, 30.49], [6.35, 0.56, 29.26], [4.64, 3.79, 29.19], [4.66, 1.8, 29.21], [7.9, 12.22, 29.24], [6.31, 3.78, 27.92], [6.33, 0.52, 27.27], [6.24, 3.72, 25.87], [4.7, 0.54, 25.98], [7.97, 11.47, 25.93], [4.59, 2.51, 26.0], [6.32, 0.6, 24.73], [6.26, 10.24, 43.85], [3.01, 0.56, 42.42], [4.59, 10.23, 42.73], [1.33, 1.75, 42.71], [4.57, 12.27, 42.68], [6.26, 10.22, 41.27], [3.01, 0.57, 40.45], [2.98, 3.78, 39.25], [1.34, 0.56, 39.14], [4.59, 11.47, 39.2], [1.32, 2.54, 39.19], [3.01, 0.56, 37.92], [2.98, 3.78, 37.17], [3.01, 0.56, 35.88], [1.32, 3.78, 35.88], [1.34, 1.79, 35.88], [4.57, 12.22, 35.87], [2.98, 3.78, 34.58], [3.01, 0.56, 33.83], [2.98, 3.78, 32.53], [1.34, 0.56, 32.53], [4.59, 11.46, 32.53], [1.32, 2.55, 32.53], [3.01, 0.56, 31.24], [2.98, 3.78, 30.49], [3.01, 0.56, 29.23], [1.3, 3.78, 29.2], [1.34, 1.8, 29.2], [4.58, 12.22, 29.23], [2.94, 3.82, 27.89], [3.0, 0.52, 27.19], [2.9, 3.8, 25.85], [1.28, 0.54, 26.03], [4.62, 11.46, 25.79], [1.24, 2.51, 25.93], [2.99, 0.47, 24.65]], "largest_force_eV_per_A": 0.042}, "notes_on_the_results": {"warnings": ["The crystals have begun to react or mix, and the values include that. These atoms have lost at least half of their shortest bonds to their own crystal, and are bonded to the other: 1 O of SnO₂ (from Sn to P)."]}, "run_times": ["structure search with the learned potential PET-MAD and D3 (216 atoms): 670 s on 16 vCPUs (AMD EPYC).", "r²SCAN+rVV10 potentials and edges of a bulk crystal in our DFT code, 2 runs (6 to 8 atoms): 5 to 6 s each on 16 vCPUs (AMD EPYC, Intel Xeon).", "HSE06 band edges of a bulk crystal in our DFT code, 2 runs (6 to 8 atoms): 5 to 10 s each on 16 vCPUs (AMD EPYC).", "r²SCAN+rVV10 relaxation of a slab in our DFT code, 3 runs (72 to 216 atoms): 80 to 745 s each on 16 vCPUs (AMD EPYC).", "r²SCAN+rVV10 single point of a slab in our DFT code, 3 runs (72 to 216 atoms): 50 to 284 s each on 16 vCPUs (AMD EPYC, Intel Xeon)."]}